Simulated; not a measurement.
{"formula": "BaGa2(P2O7)2", "space_group": "P-1", "property": "effective masses", "method": {"name": "r²SCAN without spin–orbit coupling or phonons, as the bare bands' conductivity masses, averaged over each edge's carriers at 300 K", "program": "The DFT code and BoltzTraP2 26.3.1", "known_error": "We have no test on bands as narrow as its holes', whose masses depend strongly on the functional, and whose real carriers often hop as small polarons, while in our tests the electrons' masses of 12 semiconductors were 8% off HSE06's."}, "notes": ["A carrier's mass is the harmonic mean over directions.", "The distance to the next band is the least at one k-point, among the states within 0.1 eV of the edge.", "Coordinates of k are in the reciprocal axes of the conventional cell.", "The remaining notes are on the crystal's structure and ground state.", "The gap in r²SCAN is typically 20 to 30% too narrow, by our tests."], "structure": {"cell": {"a": 6.104, "b": 6.173, "c": 7.823, "alpha": 96.6, "beta": 101.47, "gamma": 105.29}, "sites": [["Ba", "1a", 0, 0, 0], ["Ga", "2i", 0.3752, 0.6915, 0.2285], ["P", "2i", 0.1827, 0.4641, 0.8071], ["P", "2i", 0.4813, 0.2451, 0.3361], ["O", "2i", 0.0678, 0.6828, 0.2672], ["O", "2i", 0.2157, 0.6416, 0.9695], ["O", "2i", 0.2574, 0.6038, 0.6573], ["O", "2i", 0.3134, 0.3637, 0.2401], ["O", "2i", 0.3338, 0.3047, 0.841], ["O", "2i", 0.4316, 0.0159, 0.2172], ["O", "2i", 0.4672, 0.232, 0.5233]], "relaxed_in": "r²SCAN", "starting_structure": "a guess, made by putting other elements into another crystal's structure, and relaxing or resizing it with learned potentials"}, "values": {"electron_mass_mₑ": 0.54, "electron_masses_by_direction_mₑ": {"at 11° from [1−10]": 0.49, "at 19° from [110]": 0.54, "at 7° from c": 0.6}, "electron_density_of_states_mass_mₑ": 0.53, "effective_density_of_conduction_states_at_300_K_per_cm3": 9.7e+18, "conduction_bottom_at": "Γ", "distance_to_the_next_conduction_band_eV": 1.29, "hole_mass_mₑ": 5.0, "hole_masses_by_direction_mₑ": {"at 13° from [1−11]": 3.2, "at 17° from [10−1]": 4.7, "at 15° from [110]": 15}, "hole_density_of_states_mass_mₑ": 7.2, "effective_density_of_valence_states_at_300_K_per_cm3": 4.9e+20, "valence_top_at": "near k = (−0.08, 0.36, 0.42)", "distance_to_the_next_valence_band_eV": 0.05}, "ground_state": {"method": "r²SCAN", "program": "dft", "energy_above_hull_meV_per_atom": 0, "magnetic_order": "none"}, "run_times": {"this_property": ["r²SCAN single point with band energies, 5 runs (21 atoms, 45 k-points): from 14 s (bands at 110 k-points) to 21 s (bands at 320 k-points) on 16 vCPUs (AMD EPYC), summing to 87 s.", "r²SCAN single point with band energies (21 atoms, 45 k-points, bands at 1 k-point): 16 s on 4 vCPUs (AMD EPYC).", "BoltzTraP2, band interpolation and Boltzmann transport (21 atoms, 5 bands, 605 irreducible k-points): 18 s on 4 vCPUs (AMD EPYC).", "Together these used 25 vCPU-minutes."]}}